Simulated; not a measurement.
{"series": "Thermal ALD on W(110) with chd", "what_changes": "the metal's precursor", "about": "These values are gathered from the members' own records, and the series may have further members that aren't given here. A pair of members is compared in the methods that have both. The methods disagree on it if two put it in opposite orders, each by more than any stated margin, and it's otherwise too close to tell if one is within that margin. Signs are counted likewise. A percentage is null where the mean size is within the margin. Agreement between methods doesn't show that they're right.", "quantities": [{"quantity": "the lowest temperature at which one dose of the precursor by itself leaves a C atom a nm² in broken ligands, in K", "methods_and_checks": ["Our own mean-field simulations of thermal ALD on one face of the film, every 25 °C from 50 to 650 °C, with rate constants from plane-wave DFT: rev-vdW-DF2's structures and vibrations, and each functional's single points. Doses are 10 Pa of the precursor for 2 s and 100 Pa of each co-reactant for 10 s. optB88-vdW is close kin to rev-vdW-DF2, and RPBE has no dispersion, which can give a molecule a false barrier to landing. The model has only the film's own surface and buries free carbon only where a quantity says so, so it can miss the decomposition that ends a real window. It assumes that by-products never return, so that an uphill cycle can run, that a dose of Si or B limits itself, and that just one layer of a compound film can react in a cycle, and mixes freely. It also assumes that H and a co-reactant's own species don't crowd the precursor's, though in DFT's layers they do. Many windows rest on that, so a note gives rev-vdW-DF2's value with shared crowding where it differs. Each cycle has its own list of steps, whose choice can change a carbon-bearing precursor's growth hundreds of times, and decide whether there is any. A full layer can jam, since a step's products need their whole size in it, which can give a false lack of growth. Growth can be very sensitive to those sizes: making one residue 7% smaller cut one cycle's a hundredfold, and giving fragments that differ only in H their own sizes, in place of one, moved some onsets by over 200 K, in several functionals alike. Growth counts as the film's where it's near its composition, the precursor doesn't go on depositing with its residues, and no one foreign solid stays favoured, with over one atom a nm² of its foreign elements on the face, through all the doses (in unlimited growth, the precursor's) of the last cycle, or of most of the last ones where they swing. One usually is after some dose, so a real film may be impure. Growth doesn't count as self-limited where a longer dose of the precursor, or of a co-reactant with Al or Zn, was found to raise the deposit steeply, to several layers. All four functionals put every checked deposition from a halide, a carbonyl or RuO4 too far uphill, by about half of its enthalpy's mean size, so a lack of growth, or etching, may be false even where they agree. This model missed our pass mark against published processes (70% of each outcome right, and temperatures within 50 K, better than guessing their median and 75% in order). So did an earlier version, whose cases guided its changes. It ran at its own doses, on flat faces, and is fitted to no case, but wasn't built blind to any. Growth counted, self-limited or not, at any temperature that the paper tried, unless one foreign solid stayed favoured. The figures are rev-vdW-DF2's. Its new cases are too few for a pass. Of 6 processes that grew the metal, it grew it in 3, but all of those are just old cases with one more dose. In 6 that grew an oxide or a nitride, it grew no metal, but nothing else either. For 7 precursors, its temperatures of decomposition were a mean 219 K from the published ones (42% of the absolute temperature; +162 K with its sign), or 120 K (23%; +40 K) if their carbon can become graphite, against 85 K for guessing their median. Many of the published ones are only upper bounds, and one is disputed. On the old cases, which are no test of the changes, it grew the metal in 19 of the 24 that did (RPBE in 4, and rev-vdW-DF2 in 2 if every adsorbate crowds every other), and wrongly in 3 of the 11 that didn't. It was off by 78 K (16%; +58 K) in 18 lowest reported temperatures of growth, against 47 K for guessing, and by 267 K (50%; +255 K) in 8 of decomposition, or 126 K (24%; +37 K) with graphite, against 86 K. Temperatures outside 50 to 650 °C count as those ends, and without graphite 9 of the 15 precursors didn't decompose below 650 °C. Most of the processes that grew the metal burn the ligands of Ru, Rh or Ir, and none confirms the model's growth from a chloride, or of a silicide or an aluminide. The model also missed our pass mark on published processes for Co, Cu, Ni, Pt, W and four nitrides, with no silicide or aluminide among them. They were listed beforehand, but the model was then changed after runs on closely related cycles, and a few weren't calculated. In rev-vdW-DF2 it grew the metal in 13 of 15 that did (7 if every adsorbate crowds every other, and 4 in RPBE), though two of those were only a Cu precursor's own decomposition. The count stayed at 13 until more of nitrogen's steps were added, which made it 14, but that came after these results had been seen, so the gain is no test. It grew the metal in just 2 of 12 more that had been set aside as poorer tests. It grew a conducting nitride in 2 of 10 that did, and only from 450 °C. Of 28 that gave an oxide, another nitride or nothing, it wrongly grew the conductor in 11 (4 with that crowding), and nothing in 14. With O₂ or O₃ as the only co-reactant, all 12 processes of Co, Cu, Ni and W really gave oxides, but it gave the metal in 7. It was off by a mean 122 K (23% of the absolute temperature; +89 K with its sign) in 11 lowest reported temperatures of growth, most of all on the nitrides, against 79 K for guessing their median. In 11 temperatures of decomposition, many only bounds and none on Cu or Ni, it was off by 264 K (51%; +264 K), or 135 K (26%; +84 K) with graphite, against 66 K. Those figures count as 650 °C the 2 that didn't grow below that, and the 7 that didn't decompose (1 with graphite)."], "members": [{"member": "W((CH3)3CN)2(N(CH3)2)2", "note": "Perhaps lower in rev-vdW-DF2, r²SCAN+rVV10, optB88-vdW and RPBE. The precursor's carbon has no sink in the model's main runs, so any that stays shuts the face, and limits the growth by assumption. A lack of deposition by the precursor alone, or a window's upper end, is therefore no sign that it's stable. In the other limit, if its carbon can also become graphite with no barrier, which may be too easy, the precursor alone first goes on depositing at 450 °C in rev-vdW-DF2. Only bare C atoms and chains become graphite, so any other fragments can jam the face, and delay that by over 100 K.", "rev-vdW-DF2": 323.0, "r²SCAN+rVV10": 323.0, "optB88-vdW": 323.0, "RPBE": 323.0}, {"member": "W(C6H6)2", "note": "None up to 923 K in RPBE. Perhaps lower in rev-vdW-DF2, r²SCAN+rVV10 and optB88-vdW. The precursor's carbon has no sink in the model's main runs, so any that stays shuts the face, and limits the growth by assumption. A lack of deposition by the precursor alone, or a window's upper end, is therefore no sign that it's stable. In the other limit, if its carbon can also become graphite with no barrier, which may be too easy, the precursor alone first goes on depositing at 200 °C in rev-vdW-DF2. Only bare C atoms and chains become graphite, so any other fragments can jam the face, and delay that by over 100 K.", "rev-vdW-DF2": 323.0, "r²SCAN+rVV10": 323.0, "optB88-vdW": 323.0}, {"member": "W(CH3)6", "note": "None up to 923 K in RPBE. Perhaps lower in rev-vdW-DF2, r²SCAN+rVV10 and optB88-vdW. The precursor's carbon has no sink in the model's main runs, so any that stays shuts the face, and limits the growth by assumption. A lack of deposition by the precursor alone, or a window's upper end, is therefore no sign that it's stable. In the other limit, if its carbon can also become graphite with no barrier, which may be too easy, the precursor alone first goes on depositing at 100 °C in rev-vdW-DF2. Only bare C atoms and chains become graphite, so any other fragments can jam the face, and delay that by over 100 K.", "rev-vdW-DF2": 323.0, "r²SCAN+rVV10": 323.0, "optB88-vdW": 323.0}, {"member": "W(CO)6", "note": "None up to 923 K in RPBE. Perhaps lower in r²SCAN+rVV10 and optB88-vdW. The precursor's carbon has no sink in the model's main runs, so any that stays shuts the face, and limits the growth by assumption. A lack of deposition by the precursor alone, or a window's upper end, is therefore no sign that it's stable. In the other limit, if its carbon can also become graphite with no barrier, which may be too easy, the precursor alone still stops up to 650 °C in rev-vdW-DF2. Other residues, or fragments that don't reach bare C, can still shut the face, so that is no sign of stability either.", "rev-vdW-DF2": 548.0, "r²SCAN+rVV10": 323.0, "optB88-vdW": 323.0}, {"member": "WH2Cp2", "note": "Perhaps lower in rev-vdW-DF2, r²SCAN+rVV10, optB88-vdW and RPBE. As the precursor lands, a ligand already lets go of much of its hold on the metal, so its binding includes that, and its first barriers aren't those of the whole molecule. Whether a search finds such a form is partly chance, and can make similar precursors' binding differ by over 2 eV. The precursor's carbon has no sink in the model's main runs, so any that stays shuts the face, and limits the growth by assumption. A lack of deposition by the precursor alone, or a window's upper end, is therefore no sign that it's stable. In the other limit, if its carbon can also become graphite with no barrier, which may be too easy, the precursor alone first goes on depositing at 150 °C in rev-vdW-DF2. Only bare C atoms and chains become graphite, so any other fragments can jam the face, and delay that by over 100 K.", "rev-vdW-DF2": 323.0, "r²SCAN+rVV10": 323.0, "optB88-vdW": 323.0, "RPBE": 323.0}], "agreement": {"margin": 25.0, "all methods but RPBE": {"on_each_member's_sign": {"agree": 5, "disagree": 0}, "on_each_pair's_order": {"agree": 0, "disagree": 0, "too_close_to_tell": 10}}, "all methods": {"on_each_member's_sign": {"agree": 5, "disagree": 0}, "on_each_pair's_order": {"agree": 0, "disagree": 0, "too_close_to_tell": 10}}, "r²SCAN+rVV10 against rev-vdW-DF2": {"on_each_member's_sign": {"agree": 5, "disagree": 0}, "on_each_pair's_order": {"agree": 0, "disagree": 0, "too_close_to_tell": 10}, "mean_difference": -45.0, "mean_absolute_difference_as_percent_of_the_mean_size": 12.2, "mean_absolute_difference_in_changes_between_members_as_percent_of_their_mean_size": 100.0}, "optB88-vdW against rev-vdW-DF2": {"on_each_member's_sign": {"agree": 5, "disagree": 0}, "on_each_pair's_order": {"agree": 0, "disagree": 0, "too_close_to_tell": 10}, "mean_difference": -45.0, "mean_absolute_difference_as_percent_of_the_mean_size": 12.2, "mean_absolute_difference_in_changes_between_members_as_percent_of_their_mean_size": 100.0}, "RPBE against rev-vdW-DF2": {"on_each_member's_sign": {"agree": 2, "disagree": 0}, "on_each_pair's_order": {"agree": 0, "disagree": 0, "too_close_to_tell": 1}, "mean_difference": 0.0, "mean_absolute_difference_as_percent_of_the_mean_size": 0.0, "mean_absolute_difference_in_changes_between_members_as_percent_of_their_mean_size": null}}}, {"quantity": "the lowest temperature at which the precursor by itself goes on depositing if its carbon can also become graphite with no barrier, in K", "methods_and_checks": ["Our own mean-field simulations of thermal ALD on one face of the film, every 25 °C from 50 to 650 °C, with rate constants from plane-wave DFT: rev-vdW-DF2's structures and vibrations, and each functional's single points. Doses are 10 Pa of the precursor for 2 s and 100 Pa of each co-reactant for 10 s. optB88-vdW is close kin to rev-vdW-DF2, and RPBE has no dispersion, which can give a molecule a false barrier to landing. The model has only the film's own surface and buries free carbon only where a quantity says so, so it can miss the decomposition that ends a real window. It assumes that by-products never return, so that an uphill cycle can run, that a dose of Si or B limits itself, and that just one layer of a compound film can react in a cycle, and mixes freely. It also assumes that H and a co-reactant's own species don't crowd the precursor's, though in DFT's layers they do. Many windows rest on that, so a note gives rev-vdW-DF2's value with shared crowding where it differs. Each cycle has its own list of steps, whose choice can change a carbon-bearing precursor's growth hundreds of times, and decide whether there is any. A full layer can jam, since a step's products need their whole size in it, which can give a false lack of growth. Growth can be very sensitive to those sizes: making one residue 7% smaller cut one cycle's a hundredfold, and giving fragments that differ only in H their own sizes, in place of one, moved some onsets by over 200 K, in several functionals alike. Growth counts as the film's where it's near its composition, the precursor doesn't go on depositing with its residues, and no one foreign solid stays favoured, with over one atom a nm² of its foreign elements on the face, through all the doses (in unlimited growth, the precursor's) of the last cycle, or of most of the last ones where they swing. One usually is after some dose, so a real film may be impure. Growth doesn't count as self-limited where a longer dose of the precursor, or of a co-reactant with Al or Zn, was found to raise the deposit steeply, to several layers. All four functionals put every checked deposition from a halide, a carbonyl or RuO4 too far uphill, by about half of its enthalpy's mean size, so a lack of growth, or etching, may be false even where they agree. This model missed our pass mark against published processes (70% of each outcome right, and temperatures within 50 K, better than guessing their median and 75% in order). So did an earlier version, whose cases guided its changes. It ran at its own doses, on flat faces, and is fitted to no case, but wasn't built blind to any. Growth counted, self-limited or not, at any temperature that the paper tried, unless one foreign solid stayed favoured. The figures are rev-vdW-DF2's. Its new cases are too few for a pass. Of 6 processes that grew the metal, it grew it in 3, but all of those are just old cases with one more dose. In 6 that grew an oxide or a nitride, it grew no metal, but nothing else either. For 7 precursors, its temperatures of decomposition were a mean 219 K from the published ones (42% of the absolute temperature; +162 K with its sign), or 120 K (23%; +40 K) if their carbon can become graphite, against 85 K for guessing their median. Many of the published ones are only upper bounds, and one is disputed. On the old cases, which are no test of the changes, it grew the metal in 19 of the 24 that did (RPBE in 4, and rev-vdW-DF2 in 2 if every adsorbate crowds every other), and wrongly in 3 of the 11 that didn't. It was off by 78 K (16%; +58 K) in 18 lowest reported temperatures of growth, against 47 K for guessing, and by 267 K (50%; +255 K) in 8 of decomposition, or 126 K (24%; +37 K) with graphite, against 86 K. Temperatures outside 50 to 650 °C count as those ends, and without graphite 9 of the 15 precursors didn't decompose below 650 °C. Most of the processes that grew the metal burn the ligands of Ru, Rh or Ir, and none confirms the model's growth from a chloride, or of a silicide or an aluminide. The model also missed our pass mark on published processes for Co, Cu, Ni, Pt, W and four nitrides, with no silicide or aluminide among them. They were listed beforehand, but the model was then changed after runs on closely related cycles, and a few weren't calculated. In rev-vdW-DF2 it grew the metal in 13 of 15 that did (7 if every adsorbate crowds every other, and 4 in RPBE), though two of those were only a Cu precursor's own decomposition. The count stayed at 13 until more of nitrogen's steps were added, which made it 14, but that came after these results had been seen, so the gain is no test. It grew the metal in just 2 of 12 more that had been set aside as poorer tests. It grew a conducting nitride in 2 of 10 that did, and only from 450 °C. Of 28 that gave an oxide, another nitride or nothing, it wrongly grew the conductor in 11 (4 with that crowding), and nothing in 14. With O₂ or O₃ as the only co-reactant, all 12 processes of Co, Cu, Ni and W really gave oxides, but it gave the metal in 7. It was off by a mean 122 K (23% of the absolute temperature; +89 K with its sign) in 11 lowest reported temperatures of growth, most of all on the nitrides, against 79 K for guessing their median. In 11 temperatures of decomposition, many only bounds and none on Cu or Ni, it was off by 264 K (51%; +264 K), or 135 K (26%; +84 K) with graphite, against 66 K. Those figures count as 650 °C the 2 that didn't grow below that, and the 7 that didn't decompose (1 with graphite)."], "members": [{"member": "W((CH3)3CN)2(N(CH3)2)2", "note": "No temperature can be given in RPBE. The precursor's carbon has no sink in the model's main runs, so any that stays shuts the face, and limits the growth by assumption. A lack of deposition by the precursor alone, or a window's upper end, is therefore no sign that it's stable. In the other limit, if its carbon can also become graphite with no barrier, which may be too easy, the precursor alone first goes on depositing at 450 °C in rev-vdW-DF2. Only bare C atoms and chains become graphite, so any other fragments can jam the face, and delay that by over 100 K.", "rev-vdW-DF2": 723.0, "r²SCAN+rVV10": 798.0, "optB88-vdW": 723.0}, {"member": "W(C6H6)2", "note": "No temperature can be given in RPBE. The precursor's carbon has no sink in the model's main runs, so any that stays shuts the face, and limits the growth by assumption. A lack of deposition by the precursor alone, or a window's upper end, is therefore no sign that it's stable. In the other limit, if its carbon can also become graphite with no barrier, which may be too easy, the precursor alone first goes on depositing at 200 °C in rev-vdW-DF2. Only bare C atoms and chains become graphite, so any other fragments can jam the face, and delay that by over 100 K.", "rev-vdW-DF2": 473.0, "r²SCAN+rVV10": 498.0, "optB88-vdW": 423.0}, {"member": "W(CH3)6", "note": "No temperature can be given in RPBE. With shared crowding, 423 K. The precursor's carbon has no sink in the model's main runs, so any that stays shuts the face, and limits the growth by assumption. A lack of deposition by the precursor alone, or a window's upper end, is therefore no sign that it's stable. In the other limit, if its carbon can also become graphite with no barrier, which may be too easy, the precursor alone first goes on depositing at 100 °C in rev-vdW-DF2. Only bare C atoms and chains become graphite, so any other fragments can jam the face, and delay that by over 100 K.", "rev-vdW-DF2": 373.0, "r²SCAN+rVV10": 398.0, "optB88-vdW": 373.0}, {"member": "W(CO)6", "note": "No temperature can be given in rev-vdW-DF2, r²SCAN+rVV10, optB88-vdW and RPBE. The precursor's carbon has no sink in the model's main runs, so any that stays shuts the face, and limits the growth by assumption. A lack of deposition by the precursor alone, or a window's upper end, is therefore no sign that it's stable. In the other limit, if its carbon can also become graphite with no barrier, which may be too easy, the precursor alone still stops up to 650 °C in rev-vdW-DF2. Other residues, or fragments that don't reach bare C, can still shut the face, so that is no sign of stability either."}, {"member": "WH2Cp2", "note": "With shared crowding, 448 K. As the precursor lands, a ligand already lets go of much of its hold on the metal, so its binding includes that, and its first barriers aren't those of the whole molecule. Whether a search finds such a form is partly chance, and can make similar precursors' binding differ by over 2 eV. The precursor's carbon has no sink in the model's main runs, so any that stays shuts the face, and limits the growth by assumption. A lack of deposition by the precursor alone, or a window's upper end, is therefore no sign that it's stable. In the other limit, if its carbon can also become graphite with no barrier, which may be too easy, the precursor alone first goes on depositing at 150 °C in rev-vdW-DF2. Only bare C atoms and chains become graphite, so any other fragments can jam the face, and delay that by over 100 K.", "rev-vdW-DF2": 423.0, "r²SCAN+rVV10": 448.0, "optB88-vdW": 423.0, "RPBE": 373.0}], "agreement": {"margin": 25.0, "all methods but RPBE": {"on_each_member's_sign": {"agree": 4, "disagree": 0}, "on_each_pair's_order": {"agree": 5, "disagree": 0, "too_close_to_tell": 1}}, "all methods": {"on_each_member's_sign": {"agree": 4, "disagree": 0}, "on_each_pair's_order": {"agree": 5, "disagree": 0, "too_close_to_tell": 1}}, "r²SCAN+rVV10 against rev-vdW-DF2": {"on_each_member's_sign": {"agree": 4, "disagree": 0}, "on_each_pair's_order": {"agree": 6, "disagree": 0}, "mean_difference": 37.5, "mean_absolute_difference_as_percent_of_the_mean_size": 7.5, "mean_absolute_difference_in_changes_between_members_as_percent_of_their_mean_size": 13.6}, "optB88-vdW against rev-vdW-DF2": {"on_each_member's_sign": {"agree": 4, "disagree": 0}, "on_each_pair's_order": {"agree": 5, "disagree": 0, "too_close_to_tell": 1}, "mean_difference": -12.5, "mean_absolute_difference_as_percent_of_the_mean_size": 2.5, "mean_absolute_difference_in_changes_between_members_as_percent_of_their_mean_size": 13.6}}}, {"quantity": "the width of the film's window of self-limited growth up to 400 °C, in K (25 for each temperature in it)", "methods_and_checks": ["Our own mean-field simulations of thermal ALD on one face of the film, every 25 °C from 50 to 650 °C, with rate constants from plane-wave DFT: rev-vdW-DF2's structures and vibrations, and each functional's single points. Doses are 10 Pa of the precursor for 2 s and 100 Pa of each co-reactant for 10 s. optB88-vdW is close kin to rev-vdW-DF2, and RPBE has no dispersion, which can give a molecule a false barrier to landing. The model has only the film's own surface and buries free carbon only where a quantity says so, so it can miss the decomposition that ends a real window. It assumes that by-products never return, so that an uphill cycle can run, that a dose of Si or B limits itself, and that just one layer of a compound film can react in a cycle, and mixes freely. It also assumes that H and a co-reactant's own species don't crowd the precursor's, though in DFT's layers they do. Many windows rest on that, so a note gives rev-vdW-DF2's value with shared crowding where it differs. Each cycle has its own list of steps, whose choice can change a carbon-bearing precursor's growth hundreds of times, and decide whether there is any. A full layer can jam, since a step's products need their whole size in it, which can give a false lack of growth. Growth can be very sensitive to those sizes: making one residue 7% smaller cut one cycle's a hundredfold, and giving fragments that differ only in H their own sizes, in place of one, moved some onsets by over 200 K, in several functionals alike. Growth counts as the film's where it's near its composition, the precursor doesn't go on depositing with its residues, and no one foreign solid stays favoured, with over one atom a nm² of its foreign elements on the face, through all the doses (in unlimited growth, the precursor's) of the last cycle, or of most of the last ones where they swing. One usually is after some dose, so a real film may be impure. Growth doesn't count as self-limited where a longer dose of the precursor, or of a co-reactant with Al or Zn, was found to raise the deposit steeply, to several layers. All four functionals put every checked deposition from a halide, a carbonyl or RuO4 too far uphill, by about half of its enthalpy's mean size, so a lack of growth, or etching, may be false even where they agree. This model missed our pass mark against published processes (70% of each outcome right, and temperatures within 50 K, better than guessing their median and 75% in order). So did an earlier version, whose cases guided its changes. It ran at its own doses, on flat faces, and is fitted to no case, but wasn't built blind to any. Growth counted, self-limited or not, at any temperature that the paper tried, unless one foreign solid stayed favoured. The figures are rev-vdW-DF2's. Its new cases are too few for a pass. Of 6 processes that grew the metal, it grew it in 3, but all of those are just old cases with one more dose. In 6 that grew an oxide or a nitride, it grew no metal, but nothing else either. For 7 precursors, its temperatures of decomposition were a mean 219 K from the published ones (42% of the absolute temperature; +162 K with its sign), or 120 K (23%; +40 K) if their carbon can become graphite, against 85 K for guessing their median. Many of the published ones are only upper bounds, and one is disputed. On the old cases, which are no test of the changes, it grew the metal in 19 of the 24 that did (RPBE in 4, and rev-vdW-DF2 in 2 if every adsorbate crowds every other), and wrongly in 3 of the 11 that didn't. It was off by 78 K (16%; +58 K) in 18 lowest reported temperatures of growth, against 47 K for guessing, and by 267 K (50%; +255 K) in 8 of decomposition, or 126 K (24%; +37 K) with graphite, against 86 K. Temperatures outside 50 to 650 °C count as those ends, and without graphite 9 of the 15 precursors didn't decompose below 650 °C. Most of the processes that grew the metal burn the ligands of Ru, Rh or Ir, and none confirms the model's growth from a chloride, or of a silicide or an aluminide. The model also missed our pass mark on published processes for Co, Cu, Ni, Pt, W and four nitrides, with no silicide or aluminide among them. They were listed beforehand, but the model was then changed after runs on closely related cycles, and a few weren't calculated. In rev-vdW-DF2 it grew the metal in 13 of 15 that did (7 if every adsorbate crowds every other, and 4 in RPBE), though two of those were only a Cu precursor's own decomposition. The count stayed at 13 until more of nitrogen's steps were added, which made it 14, but that came after these results had been seen, so the gain is no test. It grew the metal in just 2 of 12 more that had been set aside as poorer tests. It grew a conducting nitride in 2 of 10 that did, and only from 450 °C. Of 28 that gave an oxide, another nitride or nothing, it wrongly grew the conductor in 11 (4 with that crowding), and nothing in 14. With O₂ or O₃ as the only co-reactant, all 12 processes of Co, Cu, Ni and W really gave oxides, but it gave the metal in 7. It was off by a mean 122 K (23% of the absolute temperature; +89 K with its sign) in 11 lowest reported temperatures of growth, most of all on the nitrides, against 79 K for guessing their median. In 11 temperatures of decomposition, many only bounds and none on Cu or Ni, it was off by 264 K (51%; +264 K), or 135 K (26%; +84 K) with graphite, against 66 K. Those figures count as 650 °C the 2 that didn't grow below that, and the 7 that didn't decompose (1 with graphite)."], "members": [{"member": "W((CH3)3CN)2(N(CH3)2)2", "note": "The precursor's carbon has no sink in the model's main runs, so any that stays shuts the face, and limits the growth by assumption. A lack of deposition by the precursor alone, or a window's upper end, is therefore no sign that it's stable. In the other limit, if its carbon can also become graphite with no barrier, which may be too easy, the precursor alone first goes on depositing at 450 °C in rev-vdW-DF2. Only bare C atoms and chains become graphite, so any other fragments can jam the face, and delay that by over 100 K.", "rev-vdW-DF2": 0.0, "r²SCAN+rVV10": 0.0, "optB88-vdW": 0.0, "RPBE": 0.0}, {"member": "W(C6H6)2", "note": "The precursor's carbon has no sink in the model's main runs, so any that stays shuts the face, and limits the growth by assumption. A lack of deposition by the precursor alone, or a window's upper end, is therefore no sign that it's stable. In the other limit, if its carbon can also become graphite with no barrier, which may be too easy, the precursor alone first goes on depositing at 200 °C in rev-vdW-DF2. Only bare C atoms and chains become graphite, so any other fragments can jam the face, and delay that by over 100 K. ", "rev-vdW-DF2": 0.0, "r²SCAN+rVV10": 0.0, "optB88-vdW": 0.0, "RPBE": 0.0}, {"member": "W(CH3)6", "note": "The precursor's carbon has no sink in the model's main runs, so any that stays shuts the face, and limits the growth by assumption. A lack of deposition by the precursor alone, or a window's upper end, is therefore no sign that it's stable. In the other limit, if its carbon can also become graphite with no barrier, which may be too easy, the precursor alone first goes on depositing at 100 °C in rev-vdW-DF2. Only bare C atoms and chains become graphite, so any other fragments can jam the face, and delay that by over 100 K.", "rev-vdW-DF2": 0.0, "r²SCAN+rVV10": 0.0, "optB88-vdW": 0.0, "RPBE": 0.0}, {"member": "W(CO)6", "note": "The precursor's carbon has no sink in the model's main runs, so any that stays shuts the face, and limits the growth by assumption. A lack of deposition by the precursor alone, or a window's upper end, is therefore no sign that it's stable. In the other limit, if its carbon can also become graphite with no barrier, which may be too easy, the precursor alone still stops up to 650 °C in rev-vdW-DF2. Other residues, or fragments that don't reach bare C, can still shut the face, so that is no sign of stability either.", "rev-vdW-DF2": 0.0, "r²SCAN+rVV10": 0.0, "optB88-vdW": 0.0, "RPBE": 0.0}, {"member": "WBr5", "note": "WBr4 (which is assumed to be as volatile as WCl4) leaves as fast as its vapour pressure in the model allows at 150 °C in rev-vdW-DF2; 200 °C in optB88-vdW. That rate is an upper bound, and the pressure can be several powers of ten off, so any etching, onset or end of growth there is unsure. Up to 400 °C the film is etched as WBr4 (which is assumed to be as volatile as WCl4) in only some functionals (375 to 400 °C in RPBE), so that may be their error.", "rev-vdW-DF2": 0.0, "r²SCAN+rVV10": 0.0, "optB88-vdW": 0.0, "RPBE": 0.0}, {"member": "WCl5", "note": "WCl4 leaves as fast as its vapour pressure in the model allows at 125 °C in rev-vdW-DF2; 75 °C in r²SCAN+rVV10; 150 °C in optB88-vdW. That rate is an upper bound, and the pressure can be several powers of ten off, so any etching, onset or end of growth there is unsure. Up to 400 °C the film is etched as WCl4 in only some functionals (375 to 400 °C in RPBE), so that may be their error.", "rev-vdW-DF2": 0.0, "r²SCAN+rVV10": 0.0, "optB88-vdW": 0.0, "RPBE": 0.0}, {"member": "WCl6", "note": "WCl5 leaves as fast as its vapour pressure in the model allows at 50 °C in optB88-vdW. That rate is an upper bound, and the pressure can be several powers of ten off, so any etching, onset or end of growth there is unsure. Up to 400 °C the film is etched as WCl4 in only some functionals (375 to 400 °C in RPBE), so that may be their error.", "rev-vdW-DF2": 0.0, "r²SCAN+rVV10": 0.0, "optB88-vdW": 0.0, "RPBE": 0.0}, {"member": "WF6", "note": "Up to 400 °C the film is etched as WF5 in only some functionals (375 to 400 °C in RPBE), so that may be their error.", "rev-vdW-DF2": 0.0, "r²SCAN+rVV10": 0.0, "optB88-vdW": 0.0, "RPBE": 0.0}, {"member": "WH2Cp2", "note": "As the precursor lands, a ligand already lets go of much of its hold on the metal, so its binding includes that, and its first barriers aren't those of the whole molecule. Whether a search finds such a form is partly chance, and can make similar precursors' binding differ by over 2 eV. The precursor's carbon has no sink in the model's main runs, so any that stays shuts the face, and limits the growth by assumption. A lack of deposition by the precursor alone, or a window's upper end, is therefore no sign that it's stable. In the other limit, if its carbon can also become graphite with no barrier, which may be too easy, the precursor alone first goes on depositing at 150 °C in rev-vdW-DF2. Only bare C atoms and chains become graphite, so any other fragments can jam the face, and delay that by over 100 K.", "rev-vdW-DF2": 0.0, "r²SCAN+rVV10": 0.0, "optB88-vdW": 0.0, "RPBE": 0.0}, {"member": "WO2Cl2", "note": "In rev-vdW-DF2 WO2Cl2's dose is over 10,000 times its vapour pressure at 50 °C, so it would probably just condense there. The model doesn't let it, so any growth there may be false. Near or below the simulated amounts of O*, DFT's layers rebuild the face or react, so their saturation is unsure, and a real face may go on reacting.", "rev-vdW-DF2": 0.0, "r²SCAN+rVV10": 0.0, "optB88-vdW": 0.0, "RPBE": 0.0}, {"member": "WOCl4", "note": "WCl4 leaves as fast as its vapour pressure in the model allows at 75 °C in r²SCAN+rVV10. That rate is an upper bound, and the pressure can be several powers of ten off, so any etching, onset or end of growth there is unsure. Up to 400 °C the film is etched as WOCl3 in only some functionals (400 °C in RPBE), so that may be their error.", "rev-vdW-DF2": 0.0, "r²SCAN+rVV10": 0.0, "optB88-vdW": 0.0, "RPBE": 0.0}, {"member": "WOF4", "note": "WO2F2 leaves as fast as its vapour pressure in the model allows at 200 to 250 °C in r²SCAN+rVV10; 175 to 200 °C in optB88-vdW. That rate is an upper bound, and the pressure can be several powers of ten off, so any etching, onset or end of growth there is unsure. Up to 400 °C the film is etched as WO2F2 in only some functionals (400 °C in RPBE), so that may be their error. Near or below the simulated amounts of O*, DFT's layers rebuild the face or react, so their saturation is unsure, and a real face may go on reacting.", "rev-vdW-DF2": 0.0, "r²SCAN+rVV10": 0.0, "optB88-vdW": 0.0, "RPBE": 0.0}], "agreement": {"margin": 25.0, "all methods but RPBE": {"on_each_member's_sign": {"agree": 0, "disagree": 0, "too_close_to_tell": 12}, "on_each_pair's_order": {"agree": 0, "disagree": 0, "too_close_to_tell": 66}}, "all methods": {"on_each_member's_sign": {"agree": 0, "disagree": 0, "too_close_to_tell": 12}, "on_each_pair's_order": {"agree": 0, "disagree": 0, "too_close_to_tell": 66}}, "r²SCAN+rVV10 against rev-vdW-DF2": {"on_each_member's_sign": {"agree": 0, "disagree": 0, "too_close_to_tell": 12}, "on_each_pair's_order": {"agree": 0, "disagree": 0, "too_close_to_tell": 66}, "mean_difference": 0.0, "mean_absolute_difference_as_percent_of_the_mean_size": null, "mean_absolute_difference_in_changes_between_members_as_percent_of_their_mean_size": null}, "optB88-vdW against rev-vdW-DF2": {"on_each_member's_sign": {"agree": 0, "disagree": 0, "too_close_to_tell": 12}, "on_each_pair's_order": {"agree": 0, "disagree": 0, "too_close_to_tell": 66}, "mean_difference": 0.0, "mean_absolute_difference_as_percent_of_the_mean_size": null, "mean_absolute_difference_in_changes_between_members_as_percent_of_their_mean_size": null}, "RPBE against rev-vdW-DF2": {"on_each_member's_sign": {"agree": 0, "disagree": 0, "too_close_to_tell": 12}, "on_each_pair's_order": {"agree": 0, "disagree": 0, "too_close_to_tell": 66}, "mean_difference": 0.0, "mean_absolute_difference_as_percent_of_the_mean_size": null, "mean_absolute_difference_in_changes_between_members_as_percent_of_their_mean_size": null}}}]}